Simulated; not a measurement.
{"series": "Ordered monolayers: R–PO(OH)₂ → RPO₃H* + H*; bare β-Ga₂O₃(010), rebuilt into ridges; 4.37 molecules per nm²", "what_changes": "the tail", "about": "These values are gathered from the members' own records, and the series may have further members that aren't given here. A pair of members is compared in the methods that have both. The methods disagree on it if two put it in opposite orders, each by more than any stated margin, and it's otherwise too close to tell if one is within that margin. Signs are counted likewise. A percentage is null where the mean size is within the margin. Agreement between methods doesn't show that they're right.", "quantities": [{"quantity": "the energy of the equation, per molecule, in eV", "methods_and_checks": ["Plane-wave PAW DFT in VASP 6.6.1, at 0 K with no vibrations. rev-vdW-DF2 relaxed the structures, and r²SCAN+rVV10, optB88-vdW and BEEF-vdW are single points on those. These calculations missed our marks against measured monolayers, as their changes of work function are off by 69 to 87%, mostly too negative, and their energies are unchecked. A second, harder search of 55 random layers found a packing over 0.1 eV lower for 3 of them, by up to 0.3 eV (16%). It moved their changes of work function, which depend strongly on the packing, by about 0.14 eV (12%) on average, and by up to 1.6 eV."], "members": [{"member": "R = butyl", "note": "Protons moved as it relaxed. In each cell the molecules have given 6 to the face, where by the equation they give 3. The values are of the relaxed structure. Protons have made water of 1 of the face's own O in each cell, which stays in the layer. One of the face's O has moved by 3.1 Å under the layer, and the values include that change of the face.", "rev-vdW-DF2": -3.1, "r²SCAN+rVV10": -3.53, "optB88-vdW": -3.41}, {"member": "R = phenyl", "note": "Protons moved as it relaxed. In each cell the molecules have given 6 to the face, where by the equation they give 3. The values are of the relaxed structure. One of the face's O has moved by 3.0 Å under the layer, and the values include that change of the face.", "rev-vdW-DF2": -3.06, "r²SCAN+rVV10": -3.53, "optB88-vdW": -3.38}, {"member": "R = octyl", "note": "Protons moved as it relaxed. In each cell the molecules have given 6 to the face, where by the equation they give 3. The values are of the relaxed structure. Protons have made water of 1 of the face's own O in each cell, which stays in the layer. One of the face's O has moved by 3.2 Å under the layer, and the values include that change of the face.", "rev-vdW-DF2": -3.43, "r²SCAN+rVV10": -3.86, "optB88-vdW": -3.87, "BEEF-vdW": -2.72}, {"member": "R = dodecyl", "note": "Protons moved as it relaxed. In each cell the molecules have given 6 to the face, where by the equation they give 3. The values are of the relaxed structure. Protons have made water of 1 of the face's own O in each cell, which stays in the layer. One of the face's O has moved by 3.1 Å under the layer, and the values include that change of the face.", "rev-vdW-DF2": -3.76, "r²SCAN+rVV10": -4.17, "optB88-vdW": -4.33, "BEEF-vdW": -3.04}, {"member": "R = octadecyl", "note": "Protons moved as it relaxed. In each cell the molecules have given 6 to the face, where by the equation they give 3. The values are of the relaxed structure. Protons have made water of 1 of the face's own O in each cell, which stays in the layer. One of the face's O has moved by 3.1 Å under the layer, and the values include that change of the face.", "rev-vdW-DF2": -4.26, "r²SCAN+rVV10": -4.66, "optB88-vdW": -5.03, "BEEF-vdW": -3.49}]}, {"quantity": "the change of work function, in eV", "methods_and_checks": ["Plane-wave PAW DFT in VASP 6.6.1, at 0 K with no vibrations. rev-vdW-DF2 relaxed the structures, and r²SCAN+rVV10, optB88-vdW and BEEF-vdW are single points on those. These calculations missed our marks against measured monolayers, as their changes of work function are off by 69 to 87%, mostly too negative, and their energies are unchecked. A second, harder search of 55 random layers found a packing over 0.1 eV lower for 3 of them, by up to 0.3 eV (16%). It moved their changes of work function, which depend strongly on the packing, by about 0.14 eV (12%) on average, and by up to 1.6 eV."], "members": [{"member": "R = butyl", "note": "Protons moved as it relaxed. In each cell the molecules have given 6 to the face, where by the equation they give 3. The values are of the relaxed structure. Protons have made water of 1 of the face's own O in each cell, which stays in the layer. One of the face's O has moved by 3.1 Å under the layer, and the values include that change of the face."}, {"member": "R = phenyl", "note": "Protons moved as it relaxed. In each cell the molecules have given 6 to the face, where by the equation they give 3. The values are of the relaxed structure. One of the face's O has moved by 3.0 Å under the layer, and the values include that change of the face."}, {"member": "R = octyl", "note": "Protons moved as it relaxed. In each cell the molecules have given 6 to the face, where by the equation they give 3. The values are of the relaxed structure. Protons have made water of 1 of the face's own O in each cell, which stays in the layer. One of the face's O has moved by 3.2 Å under the layer, and the values include that change of the face."}, {"member": "R = dodecyl", "note": "Protons moved as it relaxed. In each cell the molecules have given 6 to the face, where by the equation they give 3. The values are of the relaxed structure. Protons have made water of 1 of the face's own O in each cell, which stays in the layer. One of the face's O has moved by 3.1 Å under the layer, and the values include that change of the face."}, {"member": "R = octadecyl", "note": "Protons moved as it relaxed. In each cell the molecules have given 6 to the face, where by the equation they give 3. The values are of the relaxed structure. Protons have made water of 1 of the face's own O in each cell, which stays in the layer. One of the face's O has moved by 3.1 Å under the layer, and the values include that change of the face."}]}]}